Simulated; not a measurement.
{"property": "segregation of a dopant, solute or vacancy to a planar fault", "host": "AlAs", "host_structure": "zinc-blende", "fault": "intrinsic stacking fault on (1 1 1)", "guest": "Sc on a site of Al, neutral", "series": ["Guests on sites of Al at the intrinsic stacking fault on (1 1 1) in zinc-blende AlAs"], "definition": "A segregation energy is that of the cell with the guest at a site, less that with it at the reference, 12.7 Å from the fault's middle. A negative one means that the fault binds the guest. The record is for this charge alone, which needn't be the stable one.", "method": "r²SCAN, with plane waves and PAW, in a fixed periodic cell of 192 sites, in which the faults lie 26 Å apart and the guest 13.9 Å from its images. The learned potential PET-MAD, which knows no charge, relaxed 20 starts, with the guest or its neighbours pushed off each site. r²SCAN relaxed every atom, from each ideal site, shaken and without symmetry. The plane waves faded out smoothly about a cutoff of 390 eV, with Gaussian smearing of 0.01 eV, and energies are taken to zero width. The k-mesh was 2×2×1, shifted off Γ. The DFT code's search for lower electronic states ran on each final structure, and included magnetic ones. HSE06 and PBEsol repeated the main sites as single points on r²SCAN's structures, at 300 and 300 eV. The structures were scaled by 0.999 for PBEsol, which brings the pure host to that functional's own volume. There is no spin–orbit coupling, and no vibration or temperature. Neighbours are listed out to 3.00 Å, or to 1.22 times the nearest one's distance if that is more.", "known_errors": "No segregation energy has been checked against a measurement. Wider or longer cells moved ten guests' energies by 0.003 eV (3%) on average, and at most by 0.019. A search with about three times the starts, and harder shakes, changed one of 32 cases drawn at random by over 0.01 eV: an interstitial H, by 0.08. None of those guests had a lone pair.", "segregation_energy_on_the_site_nearest_the_fault's_middle_eV": {"r2SCAN": -0.081, "HSE06": -0.077, "PBEsol": -0.074}, "agreement": "The methods agree on the sign. They span 0.007, or 9% of their mean size.", "sites": [{"height_ang": 0.41, "segregation_energy_eV": {"r2SCAN": -0.081, "HSE06": -0.077, "PBEsol": -0.074}, "r2SCAN": {"without_the_guest": {"stacking": "hexagonal", "neighbours_ang": "3 As at 2.461, 1 As at 2.467", "bader_charge_e": 2.11}, "neighbours_ang": "3 As at 2.599, 1 As at 2.612", "move_off_the_site_ang": 0.06, "bader_charge_e": 1.69, "gap_on_a_mesh_that_misses_the_band_edges_eV": 2.12}}, {"height_ang": -2.88, "segregation_energy_eV": {"r2SCAN": -0.035, "HSE06": -0.035, "PBEsol": -0.036}, "r2SCAN": {"without_the_guest": {"stacking": "hexagonal", "neighbours_ang": "3 As at 2.461, 1 As at 2.467", "bader_charge_e": 2.11}, "neighbours_ang": "4 As at 2.596", "move_off_the_site_ang": 0.01, "bader_charge_e": 1.69, "gap_on_a_mesh_that_misses_the_band_edges_eV": 2.1}}, {"height_ang": 3.7, "segregation_energy_eV": {"r2SCAN": -0.054}, "r2SCAN": {"without_the_guest": {"stacking": "cubic", "neighbours_ang": "4 As at 2.459", "bader_charge_e": 2.11}, "neighbours_ang": "3 As at 2.597, 1 As at 2.614", "move_off_the_site_ang": 0.07, "bader_charge_e": 1.69, "gap_on_a_mesh_that_misses_the_band_edges_eV": 2.11}}, {"height_ang": 10.25, "segregation_energy_eV": {"r2SCAN": 0.0}, "r2SCAN": {"without_the_guest": {"stacking": "cubic", "neighbours_ang": "4 As at 2.459", "bader_charge_e": 2.11}, "neighbours_ang": "4 As at 2.596", "move_off_the_site_ang": 0.01, "bader_charge_e": 1.69, "gap_on_a_mesh_that_misses_the_band_edges_eV": 2.07}}, {"height_ang": -12.72, "role": "the reference", "stands_at_eV": 0.0, "r2SCAN": {"without_the_guest": {"stacking": "cubic", "neighbours_ang": "4 As at 2.459", "bader_charge_e": 2.11}, "neighbours_ang": "4 As at 2.596", "move_off_the_site_ang": 0.0, "bader_charge_e": 1.69, "gap_on_a_mesh_that_misses_the_band_edges_eV": 2.07}}], "change_in_the_fault's_energy_for_each_percent_of_those_sites_mJ_per_m2": {"about": "It's an estimate for dilute guests spread at random, with no segregation. One part sums the energies on the 3 atomic planes of Al nearest the fault, and is uncertain by about 0.2, from the reference alone. The other is from the fault's own stress, as each per cent changes the lattice by +0.078%, taken as alike along all axes.", "r2SCAN": -1.6, "its_parts": {"from_the_sites": -2.0, "from_the_lattice": 0.4}}, "relaxation_volume_at_the_reference_from_the_cell's_pressure_r2SCAN_ang3": 10.7, "clean_fault_r2SCAN": {"energy_mJ_per_m2": 27.0, "expansion_along_the_normal_ang": 0.024, "volume_for_each_site_ang3": 22.91}, "perfect_crystal_r2SCAN": {"space_group": "F-43m (216)", "unstrained_cell_to_which_the_indices_refer": {"a_ang": 5.679, "b_ang": 5.679, "c_ang": 5.679, "alpha": 90.0, "beta": 90.0, "gamma": 90.0}, "bulk_modulus_at_fixed_shape_and_sites_GPa": 76, "unstrained_gap_eV": 1.81}, "structures_r2SCAN": {"about": "The atoms are those nearest the guest, in Å from it, with z along the fault's normal.", "cell_ang": [[12.047, -6.955, 0.0], [0.0, 13.91, 0.0], [0.0, 0.0, 26.253]], "at_a_height_of_0.41_ang": ["Sc 0.000 0.000 0.000", "As -2.138 -1.235 -0.812", "As 0.000 2.469 -0.812", "As 2.138 -1.235 -0.812", "As 0.000 -0.001 2.612", "Al -2.037 -1.176 -3.257", "Al 0.000 2.352 -3.257", "Al 2.037 -1.176 -3.257", "As 0.000 0.000 -4.029", "Al 2.024 3.519 0.060", "Al 4.059 -0.007 0.060", "Al -2.035 -3.513 0.060", "Al 2.035 -3.513 0.060", "Al -4.060 -0.007 0.060", "Al -2.025 3.519 0.060", "Al 0.000 2.329 3.368", "Al 2.017 -1.165 3.369", "Al -2.017 -1.165 3.369"], "at_the_reference": ["Sc 0.000 0.000 0.000", "As 2.117 1.222 -0.872", "As 0.000 -2.444 -0.872", "As -2.117 1.222 -0.872", "As 0.000 0.001 2.598", "Al 4.051 0.006 -0.007", "Al -2.021 -3.511 -0.007", "Al 2.021 -3.511 -0.007", "Al -4.051 0.006 -0.007", "Al 2.030 3.506 -0.007", "Al -2.031 3.506 -0.007", "Al -2.024 -1.168 3.313", "Al 2.024 -1.168 3.313", "Al 0.000 2.338 3.313", "Al 2.031 1.173 -3.315", "Al 0.000 -2.345 -3.316", "Al -2.031 1.173 -3.316"]}, "run_times": ["r²SCAN relaxation of the perfect crystal, in the DFT code (2 atoms): 7 s on 8 vCPUs (AMD EPYC).", "r²SCAN relaxation of a fault, with single points of it and of the perfect crystal, in the DFT code (16 atoms): 43 s on 16 vCPUs (AMD EPYC).", "a search of a guest's sites and forms on the learned potential PET-MAD (192 atoms): 78 s on 16 vCPUs (Intel Xeon).", "r²SCAN runs of the wide cell without a guest, in the DFT code, 2 runs (192 atoms): 32 to 117 s each on 16 vCPUs (AMD EPYC, Intel Xeon 6975P-C).", "r²SCAN relaxation and single point of a guest at one site, in the DFT code, 5 runs (192 atoms): 476 to 1,215 s each on 16 vCPUs (Intel Xeon, Intel Xeon 6975P-C).", "HSE06 single points on r²SCAN's structures, in the DFT code (192 atoms): 65 s on one H100.", "PBEsol search for the perfect crystal's volume, in the DFT code (2 atoms): 4 s on 8 vCPUs (AMD EPYC).", "PBEsol single points on r²SCAN's structures, in the DFT code, 3 runs (192 atoms): 139 to 189 s each on 16 vCPUs (Intel Xeon, Intel Xeon 6975P-C)."]}